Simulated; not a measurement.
{"formula": "BaRhAl6", "space_group": "P4/mmm", "property": "plasma frequency and Fermi velocity", "method": {"name": "r²SCAN", "program": "The DFT code and BoltzTraP2 26.3.1", "known_error": "In our tests on 28 metals, its plasma frequencies missed the measured ones by 13% in the median and were mostly too high, most of all in the magnets Fe and FeSn, at 1.7 and 2.6 times the measured."}, "notes": ["BoltzTraP2 interpolated the bands from 126 irreducible k-points. The sums over the Fermi surface are at 300 K, without spin–orbit coupling. The plasma frequency is Drude's, unscreened. All electrons are taken to have one mean free path λ, which isn't calculated. Correlations that make electrons heavier are left out."], "structure": {"cell": {"a": 4.369, "c": 8.578}, "sites": [["Ba", "1a", 0, 0, 0], ["Rh", "1b", 0, 0, 0.5], ["Al", "2h", 0.5, 0.5, 0.1554], ["Al", "4i", 0, 0.5, 0.3431]], "relaxed_in": "r²SCAN", "starting_structure": "a guess, made by putting other elements into a known structure and scaling its cell"}, "values": {"plasma_frequency_eV": 4.73, "rms_fermi_velocity_1e5_m_per_s": 6.95, "resistivity_times_mean_free_path_1e-16_ohm_m2": 16.0, "lowest_plasma_frequency_eV": 3.3, "highest_plasma_frequency_eV": 5.3, "resistivity_times_mean_free_path_along_best_axis_1e-16_ohm_m2": 12.9, "resistivity_times_mean_free_path_along_worst_axis_1e-16_ohm_m2": 30.6}, "ground_state": {"method": "r²SCAN", "program": "dft", "energy_above_hull_meV_per_atom": 82, "magnetic_order": "none"}, "notes_on_the_results": {"notes": ["The plasma frequency is 5.30 eV in the ab plane and 3.30 along c, with a root mean square of 4.73. On their own k-mesh, these sums have 0.36 states per eV and atom at the Fermi level.", "The resistivity times λ is 12.9 × 10⁻¹⁶ Ω m² in the ab plane and 30.6 along c, with a harmonic mean of 16.0."]}, "run_times": {"this_property": ["r²SCAN single point with band energies, 2 runs (8 atoms, 294 k-points): 6 s (bands at 56 k-points) and 8 s (bands at 126 k-points) on 4 vCPUs (AMD EPYC).", "r²SCAN single point with band energies (8 atoms, 294 k-points, bands at 320 k-points): 7 s on 16 vCPUs (Intel Xeon).", "BoltzTraP2, band interpolation and Boltzmann transport, 2 runs (8 atoms, 4 bands): 5 s (56 irreducible k-points) and 6 s (126 irreducible k-points) on 4 vCPUs (Intel Xeon).", "Together these used 3.5 vCPU-minutes."]}}